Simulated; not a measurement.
{"series": "Competing phases: a (001) superlattice of anatase TiO₂ and another oxide, with 2 and 2 planes of cations in turn, stress-free", "what_changes": "that oxide", "about": "These values are gathered from the members' own records, and the series may have further members that aren't given here. A pair of members is compared in the methods that have both. The methods disagree on it if two put it in opposite orders, each by more than any stated margin, and it's otherwise too close to tell if one is within that margin. Signs are counted likewise. A percentage is null where the mean size is within the margin. Agreement between methods doesn't show that they're right.", "quantities": [{"quantity": "its energy over the compounds into which it could split, in meV per formula unit", "methods_and_checks": ["DFT in VASP at 0 K, in small ordered cells, from structures that the learned potential PET-MAD proposed. Each functional has its own relaxations, but for HSE06, which is on the r²SCAN+rVV10 structures. For such cells it has no check against measurements."], "members": [{"member": "GeO₂", "r²SCAN+rVV10": 183.1, "PBEsol": 134.7, "LDA": 161.6, "HSE06": 137.5}, {"member": "SnO₂", "r²SCAN+rVV10": 235.3, "PBEsol": 190.7, "LDA": 219.0, "HSE06": 184.2}], "agreement": {"margin": 1.5, "all methods": {"on_each_member's_sign": {"agree": 2, "disagree": 0}, "on_each_pair's_order": {"agree": 1, "disagree": 0}}, "PBEsol against r²SCAN+rVV10": {"on_each_member's_sign": {"agree": 2, "disagree": 0}, "on_each_pair's_order": {"agree": 1, "disagree": 0}, "mean_difference": -46.5, "mean_absolute_difference_as_percent_of_the_mean_size": 22.2, "mean_absolute_difference_in_changes_between_members_as_percent_of_their_mean_size": 7.3}, "LDA against r²SCAN+rVV10": {"on_each_member's_sign": {"agree": 2, "disagree": 0}, "on_each_pair's_order": {"agree": 1, "disagree": 0}, "mean_difference": -18.9, "mean_absolute_difference_as_percent_of_the_mean_size": 9.0, "mean_absolute_difference_in_changes_between_members_as_percent_of_their_mean_size": 10.0}, "HSE06 against r²SCAN+rVV10": {"on_each_member's_sign": {"agree": 2, "disagree": 0}, "on_each_pair's_order": {"agree": 1, "disagree": 0}, "mean_difference": -48.4, "mean_absolute_difference_as_percent_of_the_mean_size": 23.1, "mean_absolute_difference_in_changes_between_members_as_percent_of_their_mean_size": 10.5}}}]}